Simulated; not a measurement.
{"material": "Pmc2₁ ScAlN₂(010) [wurtzite (10-10)] on P-6m2 InSe(0001)", "family": "junctions of semiconductors and insulators", "design": {"substrate": "InSe P-6m2", "film": "ScAlN2", "fit": 1}, "method": "One abrupt interface between two stoichiometric slabs in vacuum, at 0 K, with the film strained to the substrate. Indices are on the axes of each space group's standard setting. Each crystal was relaxed beforehand in r²SCAN+rVV10 in VASP. The learned potential PET-MAD ranked its faces and endings, and with D3 chose the arrangement, and but for magnetic metals and some other magnets set the film's thinning and inner displacements and each slab's far face, which DFT holds as they are. r²SCAN+rVV10 in our DFT code (PAW, 480 eV, dipole correction) relaxed up to 6 Å on each side of the interface, and the same atoms of each slab alone, for up to three pairs of endings. The values are those of the pair with the highest work of separation less the cost of its two cuts, which is the potential's less what the bare slabs gain in DFT. Band edges are those of the unstrained bulk crystals in HSE06, plus any spin–orbit shift from r²SCAN in VASP, lined up by the atoms' potentials in each slab's middle, and followed to the interface along any field there.", "check_against_measurements": {"summary": "The valence offsets were compared with published measurements on 103 pairs, whatever face was measured, and the conduction offsets on 40, many of them derived from measured gaps. They were 0.91 and 0.93 eV off (root mean square). Half of the valence offsets were within 0.38 eV, but 19 missed by over 1 eV, and the worst by 3.9 eV. Sorted afterwards, those with a face that is said to be made neutral by a partly filled plane, or with a warning of a field, did no better than predicting no change, and those with a gap of over 6 eV were about 1.2 eV off. The work and the dipole are unchecked. About a fifth of the library was added after this comparison: most of its magnets, ordered alloys and semimetals, every crystal of over 24 atoms, and those with Pr, Nd or a noble gas.", "properties": {"valence offset": {"bar": "missed, with a mean error in a change of 0.92 eV, against a bar of 0.35 and 1.76 for predicting no change", "least_change_taken_as_resolved": "0.95 eV"}, "conduction offset": {"bar": "missed, with a mean error in a change of 0.70 eV, against a bar of 0.35 and 1.42 for predicting no change", "least_change_taken_as_resolved": "0.95 eV"}}}, "warnings": ["Under this face, ScAlN₂'s ordered cell has planes with unlike shares of Sc and Al, where a random alloy's are alike. So its bare levels and the values belong to this ordering and ending, and needn't be the alloy's.", "ScAlN₂ is a small ordered cell, which stands for a crystal whose mixed atoms are usually disordered. Its gap and band edges may differ from a random one's by a few tenths of an eV.", "Nothing tests how far the two crystals would react in time, or whether this interface could be grown. Other faces, endings or oxygen contents can give very different values."], "caution": "Some of these results are doubtful; see the notes after them.", "substrate": {"formula": "InSe", "space_group": "P-6m2", "lattice_lengths_A": [4.026, 4.026, 16.891], "face": "(0001)", "cells_in_the_ending": 1, "outer_planes_before_relaxing": "Se, In at 1.3 Å", "on_the_relaxed_bare_face": "each element's outermost atom lies at a depth of 0.0 Å for Se and 1.3 Å for In", "hse06_gap_eV": 1.1, "r2scan_rvv10_gap_without_spin_orbit_coupling_eV": 0.79, "spin_orbit_coupling_included": true, "bare_ionisation_energy_eV": 5.66, "bare_electron_affinity_eV": 4.56}, "film": {"formula": "ScAlN2", "space_group": "Pmc2_1", "lattice_lengths_A": [3.322, 5.916, 4.934], "face": "(010)", "cells_in_the_ending": 1, "outer_planes_before_relaxing": "ScN, AlN at 1.0 Å, AlN at 2.8 Å", "on_the_relaxed_bare_face": "each element's outermost atom lies at a depth of 0.0 Å for Sc, 0.0 Å for N and 0.8 Å for Al", "note": "The lattice lengths are the unstrained crystal's, and the bare levels the strained film's.", "hse06_gap_eV": 4.21, "r2scan_rvv10_gap_without_spin_orbit_coupling_eV": 3.37, "spin_orbit_coupling_included": false, "bare_ionisation_energy_eV": 4.71, "bare_electron_affinity_eV": 0.5}, "fit": "4 cells of ScAlN₂(010) on 5 of InSe(0001), with [100] along [1-100], in 70.2 Å² and 208 atoms; the film is strained by +5.0% and +2.0% in the plane and −3.5% along its normal", "values": {"valence_offset_eV": 0.34, "conduction_offset_eV": 3.45, "work_of_separation_J_per_m2": 0.58, "shortest_distance_across_A": 3.09, "interface_dipole_eV": -0.61, "alignment": "staggered (type II), with the lower conduction edge in InSe and the higher valence edge in ScAlN₂"}, "standard_errors": {"valence_offset_eV": 0.2, "conduction_offset_eV": 0.2, "interface_dipole_eV": 0.2}, "definitions": {"valence_offset_eV": "The film's valence edge less the substrate's.", "conduction_offset_eV": "The film's conduction edge less the substrate's.", "work_of_separation_J_per_m2": "The energy to part the interface into two relaxed slabs, with the film still strained.", "shortest_distance_across_A": "The shortest distance between an atom of the substrate and one of the film.", "interface_dipole_eV": "How far joining raises the film's levels against the substrate's, from where a common vacuum level puts them.", "standard_errors": "Rough allowances for tied endings, a field in a slab, charge in r²SCAN's bands or a semimetal's gap on the k-mesh. They aren't statistical, and leave out the method's own error."}, "search": ["the learned potential PET-MAD, with D3's dispersion, relaxed 32 placings, and has a work of separation of 0.65 J/m² for this one", "InSe ends, before relaxing and in one cell of its face, in Se, In at 1.3 Å", "ScAlN₂ ends, before relaxing and in one cell of its face, in ScN, AlN at 1.0 Å, AlN at 2.8 Å", "ScAlN₂'s indices are on its ordered cell's axes, and its (010) is the (10-10) face of its parent wurtzite"], "other_endings": [], "bonding": "shortest distance across 3.09 Å (Sc–Se, the film's atom first); contacts within 1.17 times their covalent radii and 0.7 Å of both atoms' shortest: Sc–Se 8.5 per nm² at 3.09–3.29 Å", "structure": {"cell_A": [[0.0, 6.973, 0.0], [-10.065, -3.487, 0.0], [0.0, 0.0, 67.2]], "symbols": "Se In In Se Se In In Se Se In In Se Se In In Se Se In In Se Se In In Se Se In In Se Se In In Se Se In In Se Se In In Se Se In In Se Se In In Se Se In In Se Se In In Se Se In In Se Se In In Se Se In In Se Se In In Se Se In In Se Se In In Se Sc N Al N N Al N Sc Sc N Al N N Al N Sc Sc N Al N N Al N Sc Sc N Al N N Al N Sc Sc N Al N N Al N Sc Sc N Al N N Al N Sc Sc N Al N N Al N Sc Sc N Al N N Al N Sc Sc N Al N N Al N Sc Sc N Al N N Al N Sc Sc N Al N N Al N Sc Sc N Al N N Al N Sc Sc N Al N N Al N Sc Sc N Al N N Al N Sc Sc N Al N N Al N Sc Sc N Al N N Al N Sc", "substrate_atoms": 80, "positions_from_the_learned_potential_A": [[-8.05, 0.01, 6.66], [-8.05, 2.33, 7.94], [-8.05, 2.32, 10.72], [-8.05, 0.0, 11.99], [-6.04, 1.16, 15.11], [-8.05, 0.0, 16.38], [-8.05, 0.0, 19.17], [-6.04, 1.16, 20.44], [-8.05, 0.0, 23.56], [-8.05, 2.32, 24.83], [-8.05, 2.32, 27.62], [-8.05, 0.0, 28.88], [-6.04, 1.16, 32.0], [-8.05, -0.01, 33.23], [-8.06, 0.01, 36.0], [-6.09, 1.13, 37.37], [-4.02, 0.01, 6.66], [-4.02, 2.33, 7.94], [-4.03, 2.32, 10.72], [-4.03, 0.0, 11.99], [-2.01, 1.16, 15.11], [-4.03, 0.0, 16.38], [-4.03, 0.0, 19.17], [-2.01, 1.16, 20.44], [-4.03, 0.0, 23.56], [-4.03, 2.32, 24.83], [-4.03, 2.32, 27.62], [-4.03, 0.0, 28.88], [-2.01, 1.16, 32.0], [-4.03, 0.0, 33.26], [-4.07, -0.01, 36.06], [-2.08, 1.15, 37.39], [-6.03, 3.49, 6.66], [-6.03, -1.16, 7.94], [-6.04, -1.16, 10.72], [-6.04, 3.49, 11.99], [-4.03, 4.65, 15.11], [-6.04, 3.49, 16.38], [-6.04, 3.49, 19.17], [-4.03, 4.65, 20.44], [-6.04, 3.49, 23.56], [-6.04, -1.16, 24.83], [-6.04, -1.16, 27.62], [-6.04, 3.49, 28.88], [-4.03, 4.65, 32.0], [-6.04, 3.5, 33.28], [-5.97, 3.45, 36.1], [-3.92, 4.63, 37.35], [-10.06, -3.48, 6.66], [-10.06, -1.16, 7.94], [-10.06, -1.16, 10.72], [0.0, 0.0, 11.99], [-8.05, -2.32, 15.11], [0.0, 0.0, 16.38], [0.0, 0.0, 19.17], [-8.05, -2.32, 20.44], [0.0, 0.0, 23.56], [-10.06, -1.16, 24.83], [-10.06, -1.16, 27.62], [0.0, 0.0, 28.88], [-8.05, -2.32, 32.0], [-0.0, 0.01, 33.3], [-0.01, 6.94, 36.13], [-8.01, -2.34, 37.37], [-2.01, 3.49, 6.66], [-2.01, 5.82, 7.94], [-2.01, 5.81, 10.72], [-2.01, 3.49, 11.99], [0.0, 4.65, 15.11], [-2.01, 3.49, 16.38], [-2.01, 3.49, 19.17], [0.0, 4.65, 20.44], [-2.01, 3.49, 23.56], [-2.01, 5.81, 24.83], [-2.01, 5.81, 27.62], [-2.01, 3.49, 28.88], [0.0, 4.65, 32.0], [-2.01, 3.48, 33.24], [-1.95, 3.47, 36.01], [-10.04, 1.12, 37.37], [-5.5, 2.85, 60.54], [-2.5, 2.84, 60.52], [-2.97, 1.1, 59.79], [-4.89, 1.1, 59.67], [-2.37, 1.1, 57.99], [-0.5, 1.1, 57.89], [-5.11, 2.85, 57.08], [-2.93, 2.85, 57.04], [-5.44, 2.84, 54.97], [-2.6, 2.85, 54.94], [-3.02, 1.1, 54.08], [-4.9, 1.1, 53.98], [-2.38, 1.1, 52.32], [-0.5, 1.1, 52.22], [-5.11, 2.85, 51.37], [-2.93, 2.84, 51.33], [-5.44, 2.84, 49.26], [-2.6, 2.85, 49.22], [-3.02, 1.1, 48.37], [-4.9, 1.1, 48.27], [-2.38, 1.1, 46.61], [-0.5, 1.1, 46.51], [-5.11, 2.85, 45.65], [-2.93, 2.84, 45.62], [-5.45, 2.85, 43.56], [-2.59, 2.85, 43.52], [-3.02, 1.1, 42.68], [-4.9, 1.1, 42.62], [-2.37, 1.1, 40.91], [-0.44, 1.1, 40.83], [-4.98, 2.84, 40.12], [-2.95, 2.83, 39.94], [-0.47, 2.85, 60.54], [-7.53, -0.64, 60.52], [-8.0, -2.39, 59.79], [-9.92, -2.38, 59.67], [-7.41, -2.38, 57.99], [-5.53, 4.59, 57.89], [-0.08, 2.85, 57.08], [-7.96, -0.64, 57.04], [-0.41, 2.84, 54.97], [-7.63, -0.64, 54.94], [-8.05, -2.39, 54.08], [-9.93, -2.39, 53.98], [-7.42, -2.39, 52.32], [-5.53, 4.58, 52.22], [-0.08, 2.85, 51.37], [-7.96, -0.64, 51.33], [-0.41, 2.84, 49.26], [-7.63, -0.64, 49.22], [-8.05, -2.39, 48.37], [-9.93, -2.39, 48.27], [-7.42, -2.39, 46.61], [-5.53, 4.58, 46.51], [-0.08, 2.85, 45.65], [-7.96, -0.64, 45.62], [-0.42, 2.85, 43.56], [-7.63, -0.64, 43.52], [-8.05, -2.38, 42.68], [-9.93, -2.38, 42.63], [-7.39, -2.39, 40.92], [-5.46, 4.59, 40.82], [-10.01, -0.65, 40.13], [-7.99, -0.66, 39.95], [-5.5, -0.64, 60.54], [-2.5, -0.64, 60.52], [-2.97, 4.59, 59.79], [-4.89, 4.59, 59.67], [-2.37, 4.59, 57.99], [-0.5, 4.59, 57.89], [-5.11, -0.64, 57.08], [-2.93, -0.64, 57.04], [-5.44, -0.64, 54.97], [-2.6, -0.64, 54.94], [-3.02, 4.58, 54.08], [-4.9, 4.59, 53.98], [-2.38, 4.59, 52.32], [-0.5, 4.58, 52.22], [-5.11, -0.64, 51.37], [-2.93, -0.64, 51.33], [-5.44, -0.64, 49.26], [-2.6, -0.64, 49.22], [-3.02, 4.58, 48.37], [-4.9, 4.59, 48.27], [-2.38, 4.59, 46.61], [-0.5, 4.58, 46.51], [-5.11, -0.64, 45.65], [-2.93, -0.64, 45.62], [-5.44, -0.64, 43.56], [-2.6, -0.64, 43.52], [-3.01, 4.59, 42.67], [-4.89, 4.59, 42.62], [-2.36, 4.59, 40.88], [-0.44, 4.59, 40.82], [-4.97, -0.64, 40.12], [-2.95, -0.63, 39.94], [-0.47, 6.33, 60.54], [-7.53, 2.84, 60.52], [-8.0, 1.1, 59.79], [-9.92, 1.1, 59.67], [-7.41, 1.1, 57.99], [-5.53, 1.1, 57.89], [-0.08, 6.33, 57.08], [-7.96, 2.85, 57.04], [-0.41, 6.33, 54.97], [-7.63, 2.85, 54.94], [-8.05, 1.1, 54.08], [-9.93, 1.1, 53.98], [-7.42, 1.1, 52.32], [-5.53, 1.1, 52.22], [-0.08, 6.33, 51.37], [-7.96, 2.84, 51.33], [-0.41, 6.33, 49.26], [-7.63, 2.85, 49.22], [-8.05, 1.1, 48.37], [-9.93, 1.1, 48.27], [-7.42, 1.1, 46.61], [-5.53, 1.1, 46.51], [-0.08, 6.33, 45.65], [-7.96, 2.84, 45.62], [-0.42, 6.33, 43.56], [-7.63, 2.84, 43.52], [-8.05, 1.1, 42.67], [-9.93, 1.1, 42.62], [-7.41, 1.1, 40.88], [-5.48, 1.1, 40.81], [-10.01, 2.86, 40.13], [-7.99, 2.87, 39.95]], "relaxed_positions_A": [[-8.05, 0.01, 6.66], [-8.05, 2.33, 7.94], [-8.05, 2.32, 10.72], [-8.05, 0.0, 11.99], [-6.04, 1.16, 15.11], [-8.05, 0.0, 16.38], [-8.05, 0.0, 19.17], [-6.04, 1.16, 20.44], [-8.05, 0.0, 23.56], [-8.05, 2.32, 24.83], [-8.05, 2.32, 27.62], [-8.05, 0.0, 28.88], [-6.04, 1.16, 32.0], [-8.06, -0.01, 33.24], [-8.08, 0.04, 36.01], [-6.09, 1.13, 37.41], [-4.02, 0.01, 6.66], [-4.02, 2.33, 7.94], [-4.03, 2.32, 10.72], [-4.03, 0.0, 11.99], [-2.01, 1.16, 15.11], [-4.03, 0.0, 16.38], [-4.03, 0.0, 19.17], [-2.01, 1.16, 20.44], [-4.03, 0.0, 23.56], [-4.03, 2.32, 24.83], [-4.03, 2.32, 27.62], [-4.03, 0.0, 28.88], [-2.01, 1.16, 32.0], [-4.03, 0.0, 33.27], [-4.08, -0.02, 36.07], [-2.07, 1.16, 37.37], [-6.03, 3.49, 6.66], [-6.03, -1.16, 7.94], [-6.04, -1.16, 10.72], [-6.04, 3.49, 11.99], [-4.03, 4.65, 15.11], [-6.04, 3.49, 16.38], [-6.04, 3.49, 19.17], [-4.03, 4.65, 20.44], [-6.04, 3.49, 23.56], [-6.04, -1.16, 24.83], [-6.04, -1.16, 27.62], [-6.04, 3.49, 28.88], [-4.03, 4.65, 32.0], [-6.03, 3.49, 33.29], [-5.99, 3.43, 36.11], [-3.94, 4.63, 37.36], [-10.06, -3.48, 6.66], [-10.06, -1.16, 7.94], [-10.06, -1.16, 10.72], [0.0, 0.0, 11.99], [-8.05, -2.32, 15.11], [0.0, 0.0, 16.38], [0.0, 0.0, 19.17], [-8.05, -2.32, 20.44], [0.0, 0.0, 23.56], [-10.06, -1.16, 24.83], [-10.06, -1.16, 27.62], [0.0, 0.0, 28.88], [-8.05, -2.32, 32.0], [-0.0, 0.01, 33.31], [-0.02, 6.9, 36.15], [-8.02, -2.32, 37.34], [-2.01, 3.49, 6.66], [-2.01, 5.82, 7.94], [-2.01, 5.81, 10.72], [-2.01, 3.49, 11.99], [0.0, 4.65, 15.11], [-2.01, 3.49, 16.38], [-2.01, 3.49, 19.17], [0.0, 4.65, 20.44], [-2.01, 3.49, 23.56], [-2.01, 5.81, 24.83], [-2.01, 5.81, 27.62], [-2.01, 3.49, 28.88], [0.0, 4.65, 32.0], [-2.01, 3.48, 33.24], [-1.94, 3.49, 36.02], [-10.05, 1.11, 37.44], [-5.49, 2.84, 60.52], [-2.48, 2.84, 60.5], [-2.95, 1.1, 59.77], [-4.87, 1.1, 59.65], [-2.36, 1.1, 57.96], [-0.48, 1.1, 57.87], [-5.09, 2.84, 57.05], [-2.91, 2.84, 57.02], [-5.43, 2.84, 54.95], [-2.58, 2.84, 54.92], [-3.0, 1.09, 54.06], [-4.88, 1.1, 53.96], [-2.37, 1.1, 52.3], [-0.48, 1.09, 52.2], [-5.1, 2.84, 51.34], [-2.91, 2.84, 51.31], [-5.43, 2.84, 49.24], [-2.58, 2.84, 49.2], [-3.0, 1.09, 48.35], [-4.88, 1.1, 48.25], [-2.37, 1.1, 46.59], [-0.48, 1.09, 46.49], [-5.1, 2.84, 45.63], [-2.91, 2.84, 45.6], [-5.43, 2.84, 43.54], [-2.57, 2.84, 43.49], [-3.01, 1.1, 42.66], [-4.89, 1.1, 42.59], [-2.38, 1.09, 40.88], [-0.46, 1.1, 40.79], [-5.0, 2.84, 40.06], [-2.96, 2.83, 39.93], [-0.46, 2.84, 60.52], [-7.52, -0.65, 60.5], [-7.98, -2.39, 59.77], [-9.9, -2.39, 59.65], [-7.39, -2.39, 57.96], [-5.52, 4.59, 57.87], [-0.06, 2.84, 57.05], [-7.94, -0.64, 57.02], [-0.4, 2.84, 54.95], [-7.61, -0.64, 54.92], [-8.03, -2.39, 54.06], [-9.91, -2.39, 53.96], [-7.4, -2.39, 52.3], [-5.52, 4.58, 52.2], [-0.06, 2.84, 51.34], [-7.95, -0.65, 51.31], [-0.4, 2.84, 49.24], [-7.61, -0.64, 49.2], [-8.03, -2.39, 48.35], [-9.91, -2.39, 48.25], [-7.4, -2.39, 46.59], [-5.52, 4.58, 46.49], [-0.06, 2.84, 45.63], [-7.95, -0.65, 45.6], [-0.4, 2.84, 43.54], [-7.61, -0.64, 43.49], [-8.04, -2.39, 42.66], [-9.92, -2.39, 42.58], [-7.4, -2.39, 40.89], [-5.48, 4.58, 40.79], [-10.02, -0.65, 40.06], [-7.97, -0.67, 39.94], [-5.49, -0.64, 60.52], [-2.48, -0.65, 60.5], [-2.95, 4.58, 59.77], [-4.87, 4.59, 59.65], [-2.36, 4.59, 57.96], [-0.48, 4.59, 57.87], [-5.09, -0.64, 57.05], [-2.91, -0.64, 57.02], [-5.43, -0.65, 54.95], [-2.58, -0.64, 54.92], [-3.0, 4.58, 54.06], [-4.88, 4.58, 53.96], [-2.37, 4.58, 52.3], [-0.48, 4.58, 52.2], [-5.1, -0.64, 51.34], [-2.91, -0.65, 51.31], [-5.43, -0.65, 49.24], [-2.58, -0.64, 49.2], [-3.0, 4.58, 48.35], [-4.88, 4.58, 48.25], [-2.37, 4.58, 46.59], [-0.48, 4.58, 46.49], [-5.1, -0.64, 45.63], [-2.91, -0.65, 45.6], [-5.43, -0.65, 43.54], [-2.58, -0.65, 43.49], [-3.01, 4.58, 42.65], [-4.88, 4.58, 42.58], [-2.37, 4.58, 40.85], [-0.45, 4.58, 40.79], [-5.0, -0.64, 40.06], [-2.96, -0.64, 39.93], [-0.46, 6.33, 60.52], [-7.52, 2.84, 60.5], [-7.98, 1.1, 59.77], [-9.9, 1.1, 59.65], [-7.39, 1.1, 57.96], [-5.52, 1.1, 57.87], [-0.06, 6.33, 57.05], [-7.94, 2.84, 57.02], [-0.4, 6.33, 54.95], [-7.61, 2.84, 54.92], [-8.03, 1.09, 54.06], [-9.91, 1.1, 53.96], [-7.4, 1.1, 52.3], [-5.52, 1.09, 52.2], [-0.06, 6.33, 51.34], [-7.95, 2.84, 51.31], [-0.4, 6.33, 49.24], [-7.61, 2.84, 49.2], [-8.03, 1.09, 48.35], [-9.91, 1.1, 48.25], [-7.4, 1.1, 46.59], [-5.52, 1.09, 46.49], [-0.06, 6.33, 45.63], [-7.95, 2.84, 45.6], [-0.4, 6.33, 43.54], [-7.61, 2.84, 43.5], [-8.04, 1.1, 42.65], [-9.92, 1.1, 42.58], [-7.41, 1.1, 40.86], [-5.49, 1.1, 40.79], [-10.02, 2.84, 40.06], [-7.98, 2.86, 39.94]], "largest_force_eV_per_A": 0.026}, "notes_on_the_results": {"warnings": ["In r²SCAN's narrower gaps the two crystals' bands overlap, so charge that passes between them may make the offsets too small."]}, "run_times": ["structure search with the learned potential PET-MAD and D3 (208 atoms): 312 s on 16 vCPUs (AMD EPYC).", "r²SCAN+rVV10 potentials and edges of a bulk crystal in our DFT code, 2 runs (8 atoms): 4 to 7 s each on 16 vCPUs (AMD EPYC).", "HSE06 band edges of a bulk crystal in our DFT code, 2 runs (8 atoms): 5 to 10 s each on 16 vCPUs (AMD EPYC).", "r²SCAN+rVV10 relaxation of a slab in our DFT code, 3 runs (80 to 208 atoms): 101 to 1,812 s each on 16 vCPUs (AMD EPYC).", "r²SCAN+rVV10 single point of a slab in our DFT code, 3 runs (80 to 208 atoms): 62 to 528 s each on 16 vCPUs (AMD EPYC, Intel Xeon)."]}